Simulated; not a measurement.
{"formula": "Hf5Ga3S", "space_group": "P6_3/mcm", "property": "orbital make-up of the electronic states", "method": {"name": "r²SCAN, with Löwdin's projections of the states", "program": "our DFT code", "known_error": "In our tests on 61 crystals, our DFT code and VASP agreed within 0.05 eV on a centre and 1 point on a share nine times in ten, but another choice of orbitals often changes a share by 10 to 60% of itself, and typically moves a centre by 0.1 eV, or by 0.3 for an early metal's d and 0.7 for a metal's p."}, "notes": ["Our DFT code projects the states on free atoms' orbitals, made orthogonal by Löwdin's method, and our own script averages over energy, so counts and shares are approximate.", "A shell's centre is the mean energy of the middle 80% of its filled states, over all its element's atoms, and its marks are the means around their 10% and 90% points. Its count includes its share of the bonds, so a formally empty shell has one too.", "Energies are from the Fermi level, and states are counted down to −17 eV. A shell may have gaps between its marks, so its centre is a mean and needn't be a level. Weight in a distant band can pull a mark far out, and the centre too.", "Densities of states are of both spins, and are converged to about 5%, except beside narrow peaks and in dips. Those at the Fermi level are averaged over about 0.1 eV, so beside a steep edge they take in its tail.", "The rest of the states lies in shells that aren't named, such as most elements' outer s, or in no orbital, as between the atoms. Most metals' empty p shells aren't projected on, so their neighbours' counts and shares take in part of that weight.", "These states are calculated without spin–orbit coupling, which would split Hf 5d."], "structure": {"cell": {"a": 8.065, "c": 5.884}, "sites": [["Hf", "4d", "1/3", "2/3", 0], ["Hf", "6g", 0.2577, 0, 0.25], ["Ga", "6g", 0.6033, 0, 0.25], ["S", "2b", 0, 0, 0]], "relaxed_in": "r²SCAN", "starting_structure": "a guess, made by putting other elements into another crystal's structure, and relaxing or resizing it with learned potentials"}, "values": {"filled_shells": {"Hf 5d": {"electrons_per_atom": 3.0, "centre_eV": -2.32, "lower_mark_eV": -6.7, "upper_mark_eV": -0.4}, "Ga 4s": {"electrons_per_atom": 1.1, "centre_eV": -6.72, "lower_mark_eV": -8.4, "upper_mark_eV": -3.8}, "Ga 4p": {"electrons_per_atom": 2.5, "centre_eV": -2.34, "lower_mark_eV": -5.7, "upper_mark_eV": -0.8}, "S 3p": {"electrons_per_atom": 4.4, "centre_eV": -5.98, "lower_mark_eV": -8.1, "upper_mark_eV": -3.0}}, "states_at_the_fermi_level_per_eV_per_atom": 0.53, "mean_states_per_eV_per_atom_in_ranges_from_the_fermi_level": {"−1.5 to 0 eV": 0.69, "−0.3 to 0 eV": 0.38, "0 to 0.3 eV": 0.6, "0 to 1.5 eV": 0.48}, "shares_at_the_fermi_level_percent": {"Hf 5d": 83, "Ga 4p": 11, "S 3p": 2, "the rest": 4}, "states_at_the_fermi_level_per_eV_per_atom_of_its_element": {"Hf 5d": 0.79, "Ga 4s": 0.005, "Ga 4p": 0.18, "S 3p": 0.089}}, "ground_state": {"method": "r²SCAN", "program": "our DFT code", "energy_above_hull_meV_per_atom": 0, "magnetic_order": "none"}, "notes_on_the_results": {"notes": ["Within 1.5 eV of the Fermi level the density of states, per eV and atom and averaged over about 0.1 eV, is highest (1.00) at −1.05 eV. It stays above half of that from −2.23 to −0.33 eV, which reaches beyond those 1.5 eV. Within 1.5 eV of the Fermi level it is lowest (0.34) at −0.20 eV."]}, "run_times": {"this_property": ["Our DFT code, r²SCAN single point with density of states (18 atoms, 150 k-points, 1,100-point k-mesh for the density of states): 76 s on 16 vCPUs (Intel Xeon)."]}}